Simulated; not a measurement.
{"series": "Adsorption of the compounds MCl4 on bare rutile SnO₂(110), beyond DFT", "what_changes": "the central atom M", "about": "These values are gathered from the members' own records, and the series may have further members that aren't given here. A pair of members is compared in the methods that have both. The methods disagree on it if two put it in opposite orders, each by more than any stated margin, and it's otherwise too close to tell if one is within that margin. Signs are counted likewise. A percentage is null where the mean size is within the margin. Agreement between methods doesn't show that they're right.", "quantities": [{"quantity": "adsorption energy, in eV", "methods_and_checks": ["Plane-wave PAW DFT, with one adsorbate in a periodic slab's cell. A learned potential proposed the poses, r²SCAN+rVV10 relaxed the best, and the other functionals took its lowest structure, which they relaxed again on metals and left as it was elsewhere, so another form may be lower in them. Each value is for the lowest structure found in which the adsorbate stays whole, counted from the clean slab and the free adsorbate, and is negative for binding. A member that reacted in every start, or in effect in its lowest structure, is missing. Reactions weren't searched for and no barrier was calculated, so a member with no remark on a lower product may be only metastable too. Members can also differ in their cell, as each one's coverage shows, and unlike surfaces in their slab's thickness and in how fully they're ended. The methods beyond DFT are single points on r²SCAN+rVV10's structures. The RPA takes the whole slab and PBEsol's orbitals, and rSE adds renormalised single excitations. A CCSD(T)-corrected value is RPA+rSE's on the slab, or failing that r²SCAN+rVV10's, plus CCSD(T)'s difference from it on a capped cluster."], "members": [{"member": "SiCl4", "note": "0.8 per nm²; Cl partly bonded to the surface's Sn at 2.91 Å; the search also met a lower product of a reaction, at -2.90 eV in r²SCAN+rVV10; in r²SCAN+rVV10 its class is unchecked against measurements; in RPA+rSE its class is unchecked against measurements", "RPA+rSE": -0.8, "RPA": -0.69, "r²SCAN+rVV10": -0.92, "rev-vdW-DF2": -0.7, "RPBE-D3": -0.58, "HSE06-D3": -1.03, "ωB97M-V": -1.01}, {"member": "TiCl4", "note": "0.8 per nm²; Ti bonded to the surface's O at 2.04 Å, with 2 Ti–Cl bonds much stretched; the search also met a lower product of a reaction, at -3.74 eV in r²SCAN+rVV10; in r²SCAN+rVV10 its class is unchecked against measurements; its own record has a doubt; in RPA+rSE its class is unchecked against measurements", "RPA+rSE": -2.24, "RPA": -1.82, "r²SCAN+rVV10": -2.12, "rev-vdW-DF2": -1.63, "RPBE-D3": -1.44, "HSE06-D3": -2.27, "ωB97M-V": -2.23}, {"member": "HfCl4", "note": "0.8 per nm²; Hf bonded to the surface's O at 2.08 Å, with 2 Hf–Cl bonds much stretched; the search also met a lower product of a reaction, at -4.23 eV in r²SCAN+rVV10; in r²SCAN+rVV10 its class is unchecked against measurements; its own record has a doubt; in RPA+rSE its class is unchecked against measurements", "RPA+rSE": -3.02, "RPA": -2.94, "r²SCAN+rVV10": -3.27, "rev-vdW-DF2": -2.65, "RPBE-D3": -2.39, "HSE06-D3": -3.46, "ωB97M-V": -3.54}], "agreement": {"margin": 0.05, "all methods": {"on_each_member's_sign": {"agree": 3, "disagree": 0}, "on_each_pair's_order": {"agree": 3, "disagree": 0}}, "RPA against RPA+rSE": {"on_each_member's_sign": {"agree": 3, "disagree": 0}, "on_each_pair's_order": {"agree": 3, "disagree": 0}, "mean_difference": 0.203, "mean_absolute_difference_as_percent_of_the_mean_size": 10.1, "mean_absolute_difference_in_changes_between_members_as_percent_of_their_mean_size": 15.3}, "r²SCAN+rVV10 against RPA+rSE": {"on_each_member's_sign": {"agree": 3, "disagree": 0}, "on_each_pair's_order": {"agree": 3, "disagree": 0}, "mean_difference": -0.0833, "mean_absolute_difference_as_percent_of_the_mean_size": 8.1, "mean_absolute_difference_in_changes_between_members_as_percent_of_their_mean_size": 16.7}, "rev-vdW-DF2 against RPA+rSE": {"on_each_member's_sign": {"agree": 3, "disagree": 0}, "on_each_pair's_order": {"agree": 3, "disagree": 0}, "mean_difference": 0.36, "mean_absolute_difference_as_percent_of_the_mean_size": 17.8, "mean_absolute_difference_in_changes_between_members_as_percent_of_their_mean_size": 23.0}, "RPBE-D3 against RPA+rSE": {"on_each_member's_sign": {"agree": 3, "disagree": 0}, "on_each_pair's_order": {"agree": 3, "disagree": 0}, "mean_difference": 0.55, "mean_absolute_difference_as_percent_of_the_mean_size": 27.2, "mean_absolute_difference_in_changes_between_members_as_percent_of_their_mean_size": 26.1}, "HSE06-D3 against RPA+rSE": {"on_each_member's_sign": {"agree": 3, "disagree": 0}, "on_each_pair's_order": {"agree": 3, "disagree": 0}, "mean_difference": -0.233, "mean_absolute_difference_as_percent_of_the_mean_size": 11.6, "mean_absolute_difference_in_changes_between_members_as_percent_of_their_mean_size": 18.5}, "ωB97M-V against RPA+rSE": {"on_each_member's_sign": {"agree": 3, "disagree": 0}, "on_each_pair's_order": {"agree": 3, "disagree": 0}, "mean_difference": -0.24, "mean_absolute_difference_as_percent_of_the_mean_size": 12.2, "mean_absolute_difference_in_changes_between_members_as_percent_of_their_mean_size": 23.9}}}]}